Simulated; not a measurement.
{"title": "Ordered monolayers of R–SH (R = 1H,1H,2H,2H-perfluorodecyl) on bare Ag(111)", "method": "Plane-wave PAW DFT in VASP 6.6.1, at 0 K with no vibrations. rev-vdW-DF2 relaxed the structures, and r²SCAN+rVV10, optB88-vdW and BEEF-vdW are single points on those. The three vdW-DFs use VASP's recommended PAW datasets at 500 eV, and r²SCAN+rVV10 harder ones at 600 eV. The single points have real-space projectors, a dipole correction and on a metal a finer mesh of k-points than the relaxations. Smearing is Gaussian, of 0.15 eV on a metal and otherwise 0.03, and energies are extrapolated to none. At each density, rigid molecules with extended chains were packed from random starts, the learned potential PET-MAD-S with D3 relaxed and varied the best of those, and DFT relaxed the lowest few. The free molecule is the lowest of up to four conformers, with its chain extended.", "known_errors": "This kind of calculation missed our marks against measured monolayers, each of which was compared at its measured density, or else at the one with the lowest energy per molecule. For 33 layers the change of work function was off by 0.5 to 0.6 eV (69 to 87%, by the functional), mostly too negative, which is about as poor as guessing one value. Only 8 of those were measured from a clean face, and there rev-vdW-DF2 was off by 0.4 eV (56%). The tilts of 22 were off by 23° (109%), mostly too large. The thicknesses of 13 were off by 18%, and the densities of 18 by 19%, both mostly too small. The energies are unchecked. A second, harder search of 55 random layers found a packing over 0.1 eV lower for 3 of them, by up to 0.3 eV (16%). It moved their changes of work function, which depend strongly on the packing, by about 0.14 eV (12%) on average, and by up to 1.6 eV. Finer k-points moved 16 layers' energies by at most 0.02 eV (0.3% on average). The layer is a perfect crystal with at most three molecules in its cell, on a flat face. So small a cell can space the heads unevenly, which overstates a layer's crowding. A real layer has disordered chains, domains and pinholes, and may rebuild the face, as thiolates do on Cu, Ag and Au by binding adatoms. The search started from the stated form of the head, with acidic protons free to move, so another form may be lower. No barrier to forming the layer, or to its falling apart, was calculated. The energies leave out the entropy that a gas loses on binding, and any solvent, so they don't by themselves say which density forms. ", "face": {"name": "bare Ag(111)", "made": "The slab was cut from the bulk crystal, with 4 atomic layers. The lowest 2 are held at the bulk's places. It keeps the lattice constants of r²SCAN+rVV10, and was relaxed again in each layer's own cell."}, "molecule": {"formula": "C₁₀H₅F₁₇S", "smiles": "SCCC(F)(F)C(F)(F)C(F)(F)C(F)(F)C(F)(F)C(F)(F)C(F)(F)C(F)(F)F", "R": "1H,1H,2H,2H-perfluorodecyl"}, "equation": "R–SH → RS* + ½ H₂", "notation": "* marks what is on the face, and a negative energy is downhill from the clean face and the gas. A tilt is from the face's normal, and the thickness runs from the clean face's highest atom to each molecule's highest, both other than H, and is averaged over the cell's molecules. The change of work function is that of the vacuum level over the face, against that under the slab.", "layers": [{"molecules_per_nm²": 3.47, "area_per_molecule_Å²": 28.8, "molecules_in_the_cell": 1, "k_points": "8×8", "energy_of_the_equation_per_molecule_eV": {"rev-vdW-DF2": -1.37, "r²SCAN+rVV10": -1.73, "optB88-vdW": -1.91, "BEEF-vdW": -1.27}, "energy_per_area_in_rev-vdW-DF2_eV_per_nm²": -4.8, "change_of_work_function_eV": {"rev-vdW-DF2": 1.02, "r²SCAN+rVV10": 1.11, "optB88-vdW": 1.06, "BEEF-vdW": 1.23}, "work_function_of_the_clean_slab_eV": {"rev-vdW-DF2": 4.76, "r²SCAN+rVV10": 4.51, "optB88-vdW": 4.77, "BEEF-vdW": 4.63}, "tilt_of_each_tail_degrees": [35], "thickness_Å": 13.8, "gauche_bonds_within_the_cell's_tails": 0, "each_molecule's_bonds_to_the_face_Å": ["S–Ag 2.52, S–Ag 2.52, S–Ag 2.99"], "packings_relaxed_with_the_potential": 64, "DFT's_other_packings_above_it_eV_per_molecule": [0.04, 0.14]}, {"molecules_per_nm²": 2.78, "area_per_molecule_Å²": 36.0, "molecules_in_the_cell": 1, "k_points": "6×9", "energy_of_the_equation_per_molecule_eV": {"rev-vdW-DF2": -1.35, "r²SCAN+rVV10": -1.74, "optB88-vdW": -1.87, "BEEF-vdW": -1.16}, "energy_per_area_in_rev-vdW-DF2_eV_per_nm²": -3.8, "change_of_work_function_eV": {"rev-vdW-DF2": 0.39, "r²SCAN+rVV10": 0.46, "optB88-vdW": 0.42, "BEEF-vdW": 0.56}, "work_function_of_the_clean_slab_eV": {"rev-vdW-DF2": 4.77, "r²SCAN+rVV10": 4.53, "optB88-vdW": 4.79, "BEEF-vdW": 4.65}, "tilt_of_each_tail_degrees": [50], "thickness_Å": 11.3, "gauche_bonds_within_the_cell's_tails": 0, "each_molecule's_bonds_to_the_face_Å": ["S–Ag 2.52, S–Ag 2.53"], "packings_relaxed_with_the_potential": 67, "DFT's_other_packings_above_it_eV_per_molecule": [0.07, 0.07]}, {"molecules_per_nm²": 2.32, "area_per_molecule_Å²": 43.2, "molecules_in_the_cell": 1, "k_points": "6×7", "energy_of_the_equation_per_molecule_eV": {"rev-vdW-DF2": -1.38, "r²SCAN+rVV10": -1.72, "optB88-vdW": -1.84, "BEEF-vdW": -1.18}, "energy_per_area_in_rev-vdW-DF2_eV_per_nm²": -3.2, "change_of_work_function_eV": {"rev-vdW-DF2": 0.27, "r²SCAN+rVV10": 0.33, "optB88-vdW": 0.3, "BEEF-vdW": 0.43}, "work_function_of_the_clean_slab_eV": {"rev-vdW-DF2": 4.77, "r²SCAN+rVV10": 4.52, "optB88-vdW": 4.78, "BEEF-vdW": 4.63}, "tilt_of_each_tail_degrees": [55], "thickness_Å": 10.6, "gauche_bonds_within_the_cell's_tails": 0, "each_molecule's_bonds_to_the_face_Å": ["S–Ag 2.52, S–Ag 2.53"], "packings_relaxed_with_the_potential": 80, "DFT's_other_packings_above_it_eV_per_molecule": [0.03, 0.09]}], "between_the_densities": {"molecules_per_nm²_with_the_lowest_energy_per_molecule": {"rev-vdW-DF2": 2.32, "r²SCAN+rVV10": 2.78, "optB88-vdW": 3.47, "BEEF-vdW": 3.47}, "one_density_is_within_0.05_eV_of_the_lowest_in_every_method": true, "energy_of_each_added_molecule_eV": {"from 2.32 to 2.78 per nm²": {"rev-vdW-DF2": -1.2, "r²SCAN+rVV10": -1.9, "optB88-vdW": -2.0, "BEEF-vdW": -1.0}, "from 2.78 to 3.47 per nm²": {"rev-vdW-DF2": -1.4, "r²SCAN+rVV10": -1.7, "optB88-vdW": -2.1, "BEEF-vdW": -1.7}}, "note": "An added molecule's energy is a small difference between two layers, which magnifies their errors several times."}, "structure_of_one_layer": {"molecules_per_nm²": 3.47, "cell_Å": [[2.883, 4.993, 0.0], [-2.883, 4.993, 0.0], [0.0, 0.0, 42.0]], "atoms_Å": ["Ag -1.44 4.16 1.00 held", "Ag 0.00 3.33 3.35 held", "Ag 1.43 2.50 5.73", "Ag 0.01 6.65 8.00", "Ag 0.00 1.66 1.00 held", "Ag -1.44 5.82 3.35 held", "Ag 0.01 4.99 5.69", "Ag 1.44 4.13 8.11", "Ag 0.00 6.66 1.00 held", "Ag 1.44 5.82 3.35 held", "Ag 2.88 4.99 5.69", "Ag -1.40 4.14 7.98", "Ag 1.44 4.16 1.00 held", "Ag 0.00 8.32 3.35 held", "Ag 1.45 7.48 5.69", "Ag 0.01 1.69 8.11", "S 2.55 5.19 10.11", "C 1.27 5.83 11.27", "C 1.77 7.10 11.96", "C 0.90 7.44 13.16", "F 0.84 6.36 14.01", "F -0.41 7.71 12.76", "C 1.42 8.67 13.98", "F 1.19 9.79 13.21", "F 2.77 8.53 14.13", "C 0.78 8.88 15.39", "F -0.57 8.98 15.23", "F 1.06 7.79 16.15", "C 1.28 10.15 16.17", "F 0.97 11.26 15.44", "F 2.64 10.06 16.29", "C 0.67 10.32 17.61", "F -0.68 10.44 17.49", "F 0.96 9.20 18.34", "C 1.22 11.56 18.41", "F 2.56 11.42 18.56", "F 0.96 12.69 17.69", "C 0.59 11.73 19.84", "F 0.83 10.61 20.58", "F -0.75 11.92 19.72", "C 1.15 12.95 20.66", "F 0.96 14.11 20.00", "F 0.49 13.00 21.83", "F 2.47 12.80 20.91", "H 1.10 5.03 12.00", "H 0.32 6.01 10.73", "H 1.77 7.96 11.27", "H 2.80 6.95 12.33"]}, "run_times": ["rev-vdW-DF2 relaxation of a molecule in VASP, with the learned potential PET-MAD-S choosing the steps, 2 runs (33 atoms): 560 to 885 s each on 32 vCPUs (AMD EPYC).", "single points of a molecule in VASP, in rev-vdW-DF2, optB88-vdW, BEEF-vdW (33 atoms): 979 s on 32 vCPUs (AMD EPYC).", "single points of a molecule in VASP, in r²SCAN+rVV10 (33 atoms): 434 s on 32 vCPUs (AMD EPYC).", "rev-vdW-DF2 relaxation of a molecule in VASP, with the learned potential PET-MAD-S choosing the steps (2 atoms): 160 s on 8 vCPUs (AMD EPYC).", "single points of a molecule in VASP, in rev-vdW-DF2, optB88-vdW, BEEF-vdW (2 atoms): 206 s on 8 vCPUs (AMD EPYC).", "single points of a molecule in VASP, in r²SCAN+rVV10 (2 atoms): 183 s on 8 vCPUs (AMD EPYC).", "search over packings with the learned potential PET-MAD-S and D3, 3 runs (48 to 56 atoms): 214 to 287 s each on 16 vCPUs (AMD EPYC, Intel Xeon).", "rev-vdW-DF2 relaxation in VASP, with the learned potential PET-MAD-S choosing the steps, 11 runs (16 to 48 atoms): 478 to 12,143 s each on 16 vCPUs (AMD EPYC).", "single points in VASP, in rev-vdW-DF2, optB88-vdW, BEEF-vdW, 7 runs (16 to 48 atoms): 939 to 2,822 s each on 16 vCPUs (AMD EPYC, Intel Xeon).", "single points in VASP, in r²SCAN+rVV10, 6 runs (16 to 56 atoms): 1,772 to 4,558 s each on 32 vCPUs (AMD EPYC).", "single points in VASP, in rev-vdW-DF2, with spin (48 atoms): 1,233 s on 16 vCPUs (AMD EPYC).", "rev-vdW-DF2 relaxation in VASP, with the learned potential PET-MAD-S choosing the steps, 6 runs (52 to 56 atoms): 1,816 to 3,762 s each on 32 vCPUs (AMD EPYC).", "single points in VASP, in rev-vdW-DF2, optB88-vdW, BEEF-vdW, 3 runs (52 to 56 atoms): 2,111 to 2,805 s each on 32 vCPUs (AMD EPYC).", "single points in VASP, in rev-vdW-DF2, with spin, 2 runs (52 to 56 atoms): 731 to 754 s each on 32 vCPUs (AMD EPYC)."]}